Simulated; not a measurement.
{"formula": "YZr4Ir5", "space_group": "P4/mmm", "property": "Bader charges", "method": {"name": "r²SCAN, with Bader's analysis of the density", "program": "our DFT code", "known_error": "In our tests on over 100 crystals, our DFT code's and VASP's mean charges of an element differed by 0.01 e in the median, and by about 0.3 e at most, in perchlorates, where our DFT code's match a calculation with all the electrons."}, "notes": ["Sites are numbered by element in the order of the structure's list, and are given only where an element's atoms differ by 0.05 e or more.", "A Bader charge is not an oxidation state: in a salt it's usually smaller, and in an alloy it also counts how the atoms share the space.", "Our own script averages the atoms' charges, and gives any maximum of the density on a bond between two like atoms of a non-metal or metalloid to those atoms.", "Electrons between the atoms, as in an electride, count as an atom's unless the density has a maximum there.", "The values leave out spin–orbit coupling."], "values": {"mean_charges_e": {"Y": 1.69, "Zr": 1.75, "Ir": -1.74}, "charges_of_unlike_sites_e": {"Ir1": -1.72, "Ir2": -1.79, "Ir3": -1.69}, "mean_basin_volumes_Å3": {"Y": 14.8, "Zr": 12.4, "Ir": 23.9}}, "structure": {"cell": {"a": 3.289, "c": 17.019}, "sites": [["Y", "1a", 0, 0, 0], ["Zr", "2g", 0, 0, 0.2085], ["Zr", "2g", 0, 0, 0.4038], ["Ir", "1d", 0.5, 0.5, 0.5], ["Ir", "2h", 0.5, 0.5, 0.1207], ["Ir", "2h", 0.5, 0.5, 0.3095]], "relaxed_in": "r²SCAN", "starting_structure": "a guess, made by putting other elements into a known structure and scaling its cell"}, "ground_state": {"method": "r²SCAN", "program": "our DFT code", "energy_above_hull_meV_per_atom": 81, "magnetic_order": "none"}, "run_times": {"this_property": ["Our DFT code, r²SCAN single point with Bader charges (10 atoms, 484 k-points): 16 s on 4 vCPUs (AMD EPYC)."]}}